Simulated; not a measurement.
{"property": "segregation of a dopant, solute or vacancy to a planar fault", "host": "W", "host_structure": "bcc", "fault": "coherent twin boundary on (1 1 2)", "guest": "Sb on a site of W", "series": ["Guests on sites of W at the coherent twin boundary on (1 1 2) in bcc W"], "definition": "A segregation energy is that of the cell with the guest at a site, less that with it at the reference, 9.1 Å from the fault's middle. A negative one means that the fault binds the guest. The crystal is mirrored across the boundary.", "method": "r²SCAN, with plane waves and PAW, in a fixed periodic cell of 168 sites, in which the faults lie 18 Å apart and the guest 9.0 Å from its images. The learned potential PET-MAD, which knows no charge, relaxed 15 starts, with the guest or its neighbours pushed off each site. r²SCAN relaxed every atom, from each ideal site, keeping each start's symmetry, with each grain's centre held sideways, and also the joint centre of the two twin planes. The plane waves faded out smoothly about a cutoff of 330 eV, with Gaussian smearing of 0.2 eV, and energies are taken to zero width. It was relaxed on 4×4×1 k-points, and its energy is on 7×7×2. The DFT code's search for lower electronic states ran on each final structure, on the coarser mesh, and included magnetic ones. PBEsol and RPBE repeated the main sites as single points on r²SCAN's structures, at 330 and 330 eV. The structures were scaled by 0.995 for PBEsol and 1.009 for RPBE, which brings the pure host to that functional's own volume. There is no spin–orbit coupling, and no vibration or temperature. Neighbours are listed out to 3.35 Å, or to 1.22 times the nearest one's distance if that is more.", "known_errors": "These segregation energies haven't been checked against measurements. Wider or longer cells, or denser k-meshes, moved the energies of ten substitutional solutes in nonmagnetic elemental metals by 0.005 eV (5%) on average, and at most by 0.02. Larger cells weren't tried in compounds. A search with three times the starts and no symmetry changed one of 13 cases drawn at random, none of them an interstitial, by over 0.01 eV. That was Ni in TiN, by 0.06, which can leave its site in several directions. A metal's expansion is an estimate, corrected by the finer mesh's stress and a guessed stiffness, and can differ by 0.05 Å from its relaxed structure's.", "segregation_energy_on_the_site_nearest_the_fault's_middle_eV": {"r2SCAN": -0.323, "PBEsol": -0.303, "RPBE": -0.303}, "agreement": "The methods agree on the sign. They span 0.02, or 6% of their mean size.", "lowest_site_near_the_fault": {"height_ang": -1.37, "segregation_energy_eV": {"r2SCAN": -0.485, "PBEsol": -0.445, "RPBE": -0.453}}, "sites": [{"height_ang": 0.0, "segregation_energy_eV": {"r2SCAN": -0.323, "PBEsol": -0.303, "RPBE": -0.303}, "r2SCAN": {"without_the_guest": {"neighbours_ang": "2 W at 2.744, 6 W at 2.787, 4 W at 3.190, 2 W at 3.215", "bader_charge_e": 0.02}, "neighbours_ang": "3 W at 2.804, 5 W at 2.838, 4 W at 3.177, 2 W at 3.265", "move_off_the_site_ang": 0.04, "bader_charge_e": -0.35, "segregation_on_the_coarser_mesh_eV": -0.334}}, {"height_ang": -1.37, "segregation_energy_eV": {"r2SCAN": -0.485, "PBEsol": -0.445, "RPBE": -0.453}, "r2SCAN": {"without_the_guest": {"neighbours_ang": "1 W at 2.721, 2 W at 2.729, 3 W at 2.743, 2 W at 2.788, 1 W at 3.154, 2 W at 3.161, 2 W at 3.190", "bader_charge_e": -0.02}, "neighbours_ang": "1 W at 2.745, 2 W at 2.784, 2 W at 2.798, 3 W at 2.851, 1 W at 3.151, 4 W at 3.175", "move_off_the_site_ang": 0.04, "bader_charge_e": -0.37, "segregation_on_the_coarser_mesh_eV": -0.495}}, {"height_ang": -2.63, "segregation_energy_eV": {"r2SCAN": 0.02}, "r2SCAN": {"without_the_guest": {"neighbours_ang": "2 W at 2.729, 3 W at 2.743, 2 W at 2.752, 1 W at 2.785, 4 W at 3.163, 1 W at 3.172, 1 W at 3.215", "bader_charge_e": 0.0}, "neighbours_ang": "2 W at 2.789, 2 W at 2.803, 3 W at 2.819, 1 W at 2.823, 2 W at 3.147, 2 W at 3.167, 1 W at 3.184, 1 W at 3.245", "move_off_the_site_ang": 0.01, "bader_charge_e": -0.36, "segregation_on_the_coarser_mesh_eV": 0.013}}, {"height_ang": -7.81, "segregation_energy_eV": {"r2SCAN": 0.013}, "r2SCAN": {"without_the_guest": {"neighbours_ang": "7 W at 2.745, 1 W at 2.749, 6 W at 3.170", "bader_charge_e": 0.0}, "neighbours_ang": "6 W at 2.804, 2 W at 2.808, 5 W at 3.169, 1 W at 3.174", "move_off_the_site_ang": 0.0, "bader_charge_e": -0.35, "segregation_on_the_coarser_mesh_eV": 0.019}}, {"height_ang": -9.11, "role": "the reference", "stands_at_eV": 0.0, "r2SCAN": {"without_the_guest": {"neighbours_ang": "8 W at 2.745, 6 W at 3.169", "bader_charge_e": 0.0}, "neighbours_ang": "8 W at 2.805, 6 W at 3.169", "move_off_the_site_ang": 0.0, "bader_charge_e": -0.35}}], "relaxation_volume_at_the_reference_from_the_cell's_pressure_r2SCAN_ang3": 3.3, "clean_fault_r2SCAN": {"energy_mJ_per_m2": 827, "expansion_along_the_normal_ang": 0.09, "volume_for_each_site_ang3": 16.0}, "perfect_crystal_r2SCAN": {"space_group": "Im-3m (229)", "unstrained_cell_to_which_the_indices_refer": {"a_ang": 3.169, "b_ang": 3.169, "c_ang": 3.169, "alpha": 90.0, "beta": 90.0, "gamma": 90.0}, "bulk_modulus_at_fixed_shape_and_sites_GPa": 319}, "structures_r2SCAN": {"about": "The atoms are those nearest the guest, in Å from it, with z along the fault's normal.", "cell_ang": [[0.0, -8.963, 0.0], [8.233, 4.482, 0.0], [0.0, 0.0, 36.425]], "at_a_height_of_0.0_ang": ["Sb 0.000 0.000 0.000", "W -2.802 0.000 0.000", "W -0.862 0.000 -2.669", "W -0.862 0.000 2.669", "W 0.983 -2.268 -1.395", "W 0.983 -2.268 1.395", "W 2.838 0.000 0.000", "W 0.983 2.268 -1.395", "W 0.983 2.268 1.395", "W -1.784 2.243 -1.371", "W -1.784 2.243 1.371", "W -1.784 -2.243 -1.371", "W -1.784 -2.243 1.371", "W 1.888 0.000 -2.663", "W 1.888 0.000 2.663", "W -3.616 0.000 -2.643", "W -3.616 0.000 2.643", "W 0.030 4.482 0.000", "W 0.062 -2.247 -3.951", "W 0.062 -2.247 3.951", "W 0.062 2.247 -3.951", "W 0.062 2.247 3.951", "W 3.715 -2.234 -1.375", "W 3.715 -2.234 1.375", "W 3.715 2.234 -1.375", "W 3.715 2.234 1.375"], "at_the_reference": ["Sb 0.000 0.000 0.000", "W 2.802 0.000 -0.002", "W -2.802 0.000 0.002", "W -0.936 2.291 1.324", "W -0.933 0.000 -2.647", "W 0.933 0.000 2.647", "W 0.936 2.291 -1.324", "W -0.936 -2.291 1.324", "W 0.936 -2.291 -1.324", "W -1.831 2.236 -1.297", "W 1.831 2.236 1.297", "W -1.831 -2.236 -1.297", "W 1.831 -2.236 1.297", "W -1.827 0.000 2.594", "W 1.827 0.000 -2.594", "W 0.000 -4.482 0.000", "W -3.659 -2.241 1.304", "W 3.659 2.241 -1.304", "W -3.659 2.241 1.304", "W 3.659 -2.241 -1.304", "W 3.672 0.000 2.599", "W -3.672 0.000 -2.599", "W 0.003 2.247 3.899", "W -0.003 2.247 -3.899", "W 0.003 -2.247 3.899", "W -0.003 -2.247 -3.899"]}, "run_times": ["r²SCAN relaxation of the perfect crystal, in the DFT code (1 atoms): 11 s on 8 vCPUs (AMD EPYC).", "a search of a boundary's structures on the learned potential PET-MAD (28 atoms): 39 s on 16 vCPUs (Intel Xeon).", "r²SCAN relaxation of a fault, with single points of it and of the perfect crystal, in the DFT code (28 atoms): 978 s on 16 vCPUs (AMD EPYC).", "a search of a guest's sites and forms on the learned potential PET-MAD (168 atoms): 65 s on 16 vCPUs (AMD EPYC).", "r²SCAN runs of the wide cell without a guest, in the DFT code, 2 runs (168 atoms): 101 to 742 s each on 16 vCPUs (AMD EPYC).", "r²SCAN relaxation and single point of a guest at one site, in the DFT code, 5 runs (168 atoms): 1,314 to 2,771 s each on 32 vCPUs (AMD EPYC, AMD EPYC 9755, Intel Xeon).", "PBEsol search for the perfect crystal's volume, in the DFT code (1 atoms): 5 s on 8 vCPUs (AMD EPYC).", "PBEsol single points on r²SCAN's structures, in the DFT code, 3 runs (168 atoms): 1,120 to 1,874 s each on 16 vCPUs (Intel Xeon 6975P-C).", "RPBE search for the perfect crystal's volume, in the DFT code (1 atoms): 5 s on 8 vCPUs (AMD EPYC).", "RPBE single points on r²SCAN's structures, in the DFT code, 3 runs (168 atoms): 1,109 to 2,011 s each on 16 vCPUs (AMD EPYC 9755, Intel Xeon 6975P-C)."]}